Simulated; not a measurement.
{"material": "F-43m TiPtSn(110) on F-43m InP(110)", "family": "junctions of semiconductors and insulators", "design": {"substrate": "InP", "film": "TiPtSn", "fit": 1}, "method": "One abrupt interface between two stoichiometric slabs in vacuum, at 0 K, with the film strained to the substrate. Indices are on the axes of each space group's standard setting. Each crystal was relaxed beforehand in r²SCAN+rVV10 in VASP. The learned potential PET-MAD ranked its faces and endings, and with D3 chose the arrangement, and but for magnetic metals and some other magnets set the film's thinning and inner displacements and each slab's far face, which DFT holds as they are. r²SCAN+rVV10 in our DFT code (PAW, 480 eV, dipole correction) relaxed up to 6 Å on each side of the interface, and the same atoms of each slab alone, for up to three pairs of endings. The values are those of the pair with the highest work of separation less the cost of its two cuts, which is the potential's less what the bare slabs gain in DFT. Band edges are those of the unstrained bulk crystals in HSE06, plus any spin–orbit shift from r²SCAN in VASP, lined up by the atoms' potentials in each slab's middle, and followed to the interface along any field there.", "check_against_measurements": {"summary": "The valence offsets were compared with published measurements on 103 pairs, whatever face was measured, and the conduction offsets on 40, many of them derived from measured gaps. They were 0.91 and 0.93 eV off (root mean square). Half of the valence offsets were within 0.38 eV, but 19 missed by over 1 eV, and the worst by 3.9 eV. Sorted afterwards, those with a face that is said to be made neutral by a partly filled plane, or with a warning of a field, did no better than predicting no change, and those with a gap of over 6 eV were about 1.2 eV off. The work and the dipole are unchecked. About a fifth of the library was added after this comparison: most of its magnets, ordered alloys and semimetals, every crystal of over 24 atoms, and those with Pr, Nd or a noble gas.", "properties": {"valence offset": {"bar": "missed, with a mean error in a change of 0.92 eV, against a bar of 0.35 and 1.76 for predicting no change", "least_change_taken_as_resolved": "0.95 eV"}, "conduction offset": {"bar": "missed, with a mean error in a change of 0.70 eV, against a bar of 0.35 and 1.42 for predicting no change", "least_change_taken_as_resolved": "0.95 eV"}}}, "known_limit": "Our DFT code often warns that a k-mesh, which is shifted off Γ, lacks the crystal's symmetry. For 107 bulk crystals with that warning, the HSE06 gaps were within 0.1 eV of VASP's. Its effect on the slabs is untested.", "warnings": ["Nothing tests how far the two crystals would react in time, or whether this interface could be grown. Other faces, endings or oxygen contents can give very different values."], "caution": "Some of these results are doubtful; see the notes after them.", "substrate": {"formula": "InP", "space_group": "F-43m", "lattice_lengths_A": [5.886, 5.886, 5.886], "face": "(110)", "cells_in_the_ending": 1, "outer_planes_before_relaxing": "InP, InP at 2.1 Å", "on_the_relaxed_bare_face": "each element's outermost atom lies at a depth of 0.0 Å for P and 0.7 Å for In", "hse06_gap_eV": 1.38, "r2scan_rvv10_gap_without_spin_orbit_coupling_eV": 1.06, "spin_orbit_coupling_included": true, "bare_ionisation_energy_eV": 5.62, "bare_electron_affinity_eV": 4.24}, "film": {"formula": "TiPtSn", "space_group": "F-43m", "lattice_lengths_A": [6.178, 6.178, 6.178], "face": "(110)", "cells_in_the_ending": 1, "outer_planes_before_relaxing": "TiPtSn, TiPtSn at 2.2 Å", "on_the_relaxed_bare_face": "each element's outermost atom lies at a depth of 0.0 Å for Sn, 0.5 Å for Pt and 0.5 Å for Ti", "note": "The lattice lengths are the unstrained crystal's, and the bare levels the strained film's.", "hse06_gap_eV": 1.21, "r2scan_rvv10_gap_without_spin_orbit_coupling_eV": 0.99, "spin_orbit_coupling_included": true, "bare_ionisation_energy_eV": 4.9, "bare_electron_affinity_eV": 3.69}, "fit": "1 cell of TiPtSn(110) on 1 of InP(110), with [1-10] along [1-10], in 24.5 Å² and 55 atoms; the film is strained by −4.7% and −4.7% in the plane and +4.3% along its normal", "values": {"valence_offset_eV": 1.19, "conduction_offset_eV": 1.01, "work_of_separation_J_per_m2": 2.27, "shortest_distance_across_A": 2.58, "interface_dipole_eV": 0.47, "alignment": "staggered (type II), with the lower conduction edge in InP and the higher valence edge in TiPtSn"}, "standard_errors": {}, "definitions": {"valence_offset_eV": "The film's valence edge less the substrate's.", "conduction_offset_eV": "The film's conduction edge less the substrate's.", "work_of_separation_J_per_m2": "The energy to part the interface into two relaxed slabs, with the film still strained.", "shortest_distance_across_A": "The shortest distance between an atom of the substrate and one of the film.", "interface_dipole_eV": "How far joining raises the film's levels against the substrate's, from where a common vacuum level puts them."}, "search": ["the learned potential PET-MAD, with D3's dispersion, relaxed 32 placings, and has a work of separation of 2.24 J/m² for this one", "InP ends, before relaxing and in one cell of its face, in InP, InP at 2.1 Å", "TiPtSn ends, before relaxing and in one cell of its face, in TiPtSn, TiPtSn at 2.2 Å"], "other_endings": [], "bonding": "shortest distance across 2.58 Å (Ti–P, the film's atom first); contacts within 1.17 times their covalent radii and 0.7 Å of both atoms' shortest: Ti–P 4.1 per nm² at 2.58 Å, Sn–P 4.1 per nm² at 2.63 Å, Pt–In 4.1 per nm² at 2.63 Å, Ti–In 8.2 per nm² at 3.07–3.08 Å", "structure": {"cell_A": [[4.162, 0.0, 0.0], [0.0, 5.886, 0.0], [0.0, 0.0, 60.48]], "symbols": "In P In P In P In P In P In P In P In P In P In P In P Ti Pt Sn Ti Pt Sn Ti Pt Sn Ti Pt Sn Ti Pt Sn Ti Pt Sn Ti Pt Sn Ti Pt Sn Ti Pt Sn Ti Pt Sn Ti Pt Sn", "substrate_atoms": 22, "positions_from_the_learned_potential_A": [[4.16, 5.47, 7.76], [2.08, 4.23, 7.1], [2.08, 2.93, 9.32], [0.0, 1.47, 9.42], [0.0, 5.87, 11.51], [2.08, 4.38, 11.45], [2.08, 2.94, 13.56], [0.0, 1.47, 13.56], [0.0, 0.0, 15.64], [2.08, 4.41, 15.64], [2.08, 2.94, 17.72], [0.0, 1.47, 17.72], [0.0, 0.0, 19.8], [2.08, 4.41, 19.8], [2.08, 2.94, 21.88], [0.0, 1.47, 21.88], [0.0, 5.87, 23.91], [2.08, 4.4, 24.0], [2.08, 2.9, 26.04], [4.16, 1.44, 26.0], [0.02, 0.07, 28.1], [2.1, 4.36, 28.18], [2.1, 5.78, 52.93], [0.02, 1.34, 52.93], [2.1, 3.0, 53.38], [0.02, 2.69, 50.83], [2.1, 4.15, 50.81], [0.02, 5.69, 50.76], [2.1, 5.63, 48.51], [0.02, 1.22, 48.52], [2.1, 2.78, 48.54], [0.02, 2.68, 46.26], [2.1, 4.16, 46.26], [0.02, 5.71, 46.26], [2.1, 5.62, 43.98], [0.02, 1.21, 43.98], [2.1, 2.77, 43.98], [0.02, 2.68, 41.7], [2.1, 4.16, 41.7], [0.02, 5.71, 41.71], [2.1, 5.62, 39.43], [0.02, 1.21, 39.43], [2.1, 2.77, 39.43], [0.02, 2.68, 37.15], [2.1, 4.16, 37.15], [0.02, 5.71, 37.15], [2.1, 5.63, 34.89], [0.02, 1.23, 34.91], [2.1, 2.79, 34.86], [0.02, 2.7, 32.6], [2.1, 4.16, 32.56], [0.02, 5.71, 32.68], [2.1, 5.66, 30.38], [0.02, 1.21, 30.47], [2.1, 2.75, 30.24]], "relaxed_positions_A": [[4.16, 5.47, 7.76], [2.08, 4.23, 7.1], [2.08, 2.93, 9.32], [0.0, 1.47, 9.42], [0.0, 5.87, 11.51], [2.08, 4.38, 11.45], [2.08, 2.94, 13.56], [0.0, 1.47, 13.56], [0.0, 0.0, 15.64], [2.08, 4.41, 15.64], [2.08, 2.94, 17.72], [0.0, 1.47, 17.72], [0.0, 0.0, 19.8], [2.08, 4.41, 19.8], [2.08, 2.94, 21.88], [0.0, 1.47, 21.88], [0.0, 5.86, 23.94], [2.08, 4.39, 23.98], [2.09, 2.89, 26.05], [4.17, 1.43, 26.01], [0.01, 0.03, 28.12], [2.09, 4.34, 28.18], [2.1, 5.83, 52.94], [0.01, 1.39, 52.94], [2.09, 3.05, 53.39], [0.02, 2.74, 50.84], [2.1, 4.2, 50.82], [0.01, 5.74, 50.77], [2.1, 5.67, 48.52], [0.01, 1.27, 48.53], [2.1, 2.82, 48.55], [0.01, 2.73, 46.27], [2.1, 4.2, 46.27], [0.02, 5.76, 46.27], [2.1, 5.67, 43.99], [0.02, 1.26, 43.99], [2.1, 2.82, 43.99], [0.01, 2.73, 41.71], [2.1, 4.2, 41.71], [0.02, 5.76, 41.72], [2.1, 5.67, 39.44], [0.02, 1.26, 39.44], [2.1, 2.82, 39.44], [0.01, 2.73, 37.16], [2.1, 4.2, 37.16], [0.02, 5.76, 37.16], [2.1, 5.67, 34.89], [0.01, 1.27, 34.9], [2.1, 2.83, 34.88], [0.01, 2.74, 32.6], [2.1, 4.2, 32.58], [0.01, 5.74, 32.67], [2.09, 5.69, 30.38], [0.01, 1.23, 30.47], [2.09, 2.77, 30.28]], "largest_force_eV_per_A": 0.013}, "notes_on_the_results": {"warnings": ["In the slab of TiPtSn, the elements' potentials have shifted from the bulk's by amounts that differ by 0.34 eV, and their mean places its edges.", "Alone, the slab of TiPtSn has states deep in its gap, as a face that isn't fully reconstructed does. Its bare levels, the dipole and the work may therefore be far from a real surface's, and so may the line-up where the crystals hardly bond."]}, "run_times": ["structure search with the learned potential PET-MAD and D3 (55 atoms): 111 s on 16 vCPUs (Intel Xeon).", "r²SCAN+rVV10 potentials and edges of a bulk crystal in our DFT code, 2 runs (2 to 3 atoms): 5 to 13 s each on 16 vCPUs (AMD EPYC, Intel Xeon).", "HSE06 band edges of a bulk crystal in our DFT code, 2 runs (2 to 3 atoms): 8 to 19 s each on 16 vCPUs (AMD EPYC, Intel Xeon).", "r²SCAN+rVV10 relaxation of a slab in our DFT code, 3 runs (22 to 55 atoms): 36 to 120 s each on 16 vCPUs (AMD EPYC).", "r²SCAN+rVV10 single point of a slab in our DFT code, 3 runs (22 to 55 atoms): 9 to 63 s each on 16 vCPUs (AMD EPYC, Intel Xeon)."]}